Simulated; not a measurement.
{"formula": "La2BiInO7", "space_group": "Imma", "property": "Bader charges", "method": {"name": "r²SCAN, with Bader's analysis of the density", "program": "our DFT code", "known_error": "In our tests on over 100 crystals, our DFT code's and VASP's mean charges of an element differed by 0.01 e in the median, and by about 0.3 e at most, in perchlorates, where our DFT code's match a calculation with all the electrons."}, "notes": ["Sites are numbered by element in the order of the structure's list, and are given only where an element's atoms differ by 0.05 e or more.", "A Bader charge is not an oxidation state: in a salt it's usually smaller, and in an alloy it also counts how the atoms share the space.", "Our own script averages the atoms' charges, and gives any maximum of the density on a bond between two like atoms of a non-metal or metalloid to those atoms.", "The values leave out spin–orbit coupling.", "The remaining notes are on the crystal's structure and ground state.", "The gap of an oxide of Zn, Cd, In or tetravalent Sn in r²SCAN is often half the real one."], "structure": {"cell": {"a": 7.649, "b": 7.818, "c": 10.889}, "sites": [["La", "4a", 0, 0, 0], ["La", "4c", 0.25, 0.25, 0.25], ["Bi", "4b", 0, 0, 0.5], ["In", "4d", 0.25, 0.25, 0.75], ["O", "4e", 0, 0.25, 0.1264], ["O", "4e", 0, 0.25, 0.4209], ["O", "4e", 0, 0.25, 0.8427], ["O", "16j", 0.2043, 0.033, 0.6255]], "relaxed_in": "r²SCAN", "starting_structure": "a guess, made by putting other elements into another crystal's structure, and relaxing or resizing it with learned potentials"}, "values": {"mean_charges_e": {"La": 2.18, "Bi": 2.6, "In": 1.97, "O": -1.28}, "charges_of_unlike_sites_e": {"O1": -1.37, "O2": -1.24, "O3": -1.32, "O4": -1.25}, "mean_basin_volumes_Å3": {"La": 18.4, "Bi": 12.9, "In": 12.2, "O": 14.4}}, "ground_state": {"method": "r²SCAN", "program": "our DFT code", "energy_above_hull_meV_per_atom": 0, "magnetic_order": "none"}, "run_times": {"this_property": ["Our DFT code, r²SCAN single point with Bader charges (22 atoms, 5×5×5 k-mesh): 35 s on 4 vCPUs (AMD EPYC)."]}}